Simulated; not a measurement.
{"material": "C2/m As₂Te₃(001) on Cmc2₁ HfGeTe₄(010)", "family": "junctions of semiconductors and insulators", "design": {"substrate": "HfGeTe4", "film": "As2Te3", "fit": 1}, "method": "One abrupt interface between two stoichiometric slabs in vacuum, at 0 K, with the film strained to the substrate. Indices are on the axes of each space group's standard setting. Each crystal was relaxed beforehand in r²SCAN+rVV10 in VASP. The learned potential PET-MAD ranked its faces and endings, and with D3 chose the arrangement, and but for magnetic metals and some other magnets set the film's thinning and inner displacements and each slab's far face, which DFT holds as they are. r²SCAN+rVV10 in our DFT code (PAW, 480 eV, dipole correction) relaxed up to 6 Å on each side of the interface, and the same atoms of each slab alone, for up to three pairs of endings. The values are those of the pair with the highest work of separation less the cost of its two cuts, which is the potential's less what the bare slabs gain in DFT. Band edges are those of the unstrained bulk crystals in HSE06, plus any spin–orbit shift from r²SCAN in VASP, lined up by the atoms' potentials in each slab's middle, and followed to the interface along any field there.", "check_against_measurements": {"summary": "The valence offsets were compared with published measurements on 103 pairs, whatever face was measured, and the conduction offsets on 40, many of them derived from measured gaps. They were 0.91 and 0.93 eV off (root mean square). Half of the valence offsets were within 0.38 eV, but 19 missed by over 1 eV, and the worst by 3.9 eV. Sorted afterwards, those with a face that is said to be made neutral by a partly filled plane, or with a warning of a field, did no better than predicting no change, and those with a gap of over 6 eV were about 1.2 eV off. The work and the dipole are unchecked. About a fifth of the library was added after this comparison: most of its magnets, ordered alloys and semimetals, every crystal of over 24 atoms, and those with Pr, Nd or a noble gas.", "properties": {"valence offset": {"bar": "missed, with a mean error in a change of 0.92 eV, against a bar of 0.35 and 1.76 for predicting no change", "least_change_taken_as_resolved": "0.95 eV"}, "conduction offset": {"bar": "missed, with a mean error in a change of 0.70 eV, against a bar of 0.35 and 1.42 for predicting no change", "least_change_taken_as_resolved": "0.95 eV"}}}, "known_limit": "Our DFT code often warns that a k-mesh, which is shifted off Γ, lacks the crystal's symmetry. For 107 bulk crystals with that warning, the HSE06 gaps were within 0.1 eV of VASP's. Its effect on the slabs is untested.", "warnings": ["Spin–orbit coupling may close or invert HfGeTe₄'s gap, which these edges don't allow for, so they may be out by a few tenths of an eV.", "Spin–orbit coupling may close or invert As₂Te₃'s gap, which these edges don't allow for, so they may be out by a few tenths of an eV.", "Nothing tests how far the two crystals would react in time, or whether this interface could be grown. Other faces, endings or oxygen contents can give very different values."], "substrate": {"formula": "HfGeTe4", "space_group": "Cmc2_1", "lattice_lengths_A": [3.98, 16.195, 11.036], "face": "(010)", "cells_in_the_ending": 1, "outer_planes_before_relaxing": "Te, Te at 1.3 Å, Te at 1.6 Å, Hf at 2.2 Å", "on_the_relaxed_bare_face": "each element's outermost atom lies at a depth of 0.0 Å for Te, 2.1 Å for Hf and 3.3 Å for Ge", "hse06_gap_eV": 0.65, "r2scan_rvv10_gap_without_spin_orbit_coupling_eV": 0.48, "spin_orbit_coupling_included": true, "bare_ionisation_energy_eV": 4.66, "bare_electron_affinity_eV": 4.01}, "film": {"formula": "As2Te3", "space_group": "C2/m", "lattice_lengths_A": [14.653, 4.022, 10.022], "face": "(001)", "cells_in_the_ending": 1, "outer_planes_before_relaxing": "As, Te at 1.0 Å, Te at 1.5 Å, As at 3.0 Å", "on_the_relaxed_bare_face": "each element's outermost atom lies at a depth of 0.0 Å for As and 0.9 Å for Te", "note": "The lattice lengths are the unstrained crystal's, and the bare levels the strained film's.", "hse06_gap_eV": 0.67, "r2scan_rvv10_gap_without_spin_orbit_coupling_eV": 0.57, "spin_orbit_coupling_included": true, "bare_ionisation_energy_eV": 4.83, "bare_electron_affinity_eV": 4.16}, "fit": "3 cells of As₂Te₃(001) on 2 of HfGeTe₄(010), with [010] along [100], in 87.8 Å² and 162 atoms; the film is strained by +4.4% and −4.8% in the plane and +0.9% along its normal", "values": {"valence_offset_eV": -0.06, "conduction_offset_eV": -0.05, "work_of_separation_J_per_m2": 0.25, "shortest_distance_across_A": 3.26, "interface_dipole_eV": 0.1, "alignment": "between types I and II, as the two conduction edges are nearly level"}, "standard_errors": {}, "definitions": {"valence_offset_eV": "The film's valence edge less the substrate's.", "conduction_offset_eV": "The film's conduction edge less the substrate's.", "work_of_separation_J_per_m2": "The energy to part the interface into two relaxed slabs, with the film still strained.", "shortest_distance_across_A": "The shortest distance between an atom of the substrate and one of the film.", "interface_dipole_eV": "How far joining raises the film's levels against the substrate's, from where a common vacuum level puts them."}, "search": ["the learned potential PET-MAD, with D3's dispersion, relaxed 32 placings, and has a work of separation of 0.27 J/m² for this one", "HfGeTe₄ ends, before relaxing and in one cell of its face, in Te, Te at 1.3 Å, Te at 1.6 Å, Hf at 2.2 Å", "As₂Te₃ ends, before relaxing and in one cell of its face, in As, Te at 1.0 Å, Te at 1.5 Å, As at 3.0 Å"], "other_endings": [], "bonding": "shortest distance across 3.26 Å (As–Te, the film's atom first); contacts within 1.17 times their covalent radii and 0.7 Å of both atoms' shortest: none", "structure": {"cell_A": [[3.98, 0.0, 0.0], [0.0, 22.071, 0.0], [0.0, 0.0, 69.12]], "symbols": "Te Te Te Hf Te Ge Ge Te Hf Te Te Te Te Te Te Hf Te Ge Ge Te Hf Te Te Te Te Te Te Hf Te Ge Ge Te Hf Te Te Te Te Te Te Hf Te Ge Ge Te Hf Te Te Te Te Te Te Hf Te Ge Ge Te Hf Te Te Te Te Te Te Hf Te Ge Ge Te Hf Te Te Te As Te Te As Te Te As Te Te As As Te Te As Te Te As Te Te As As Te Te As Te Te As Te Te As As Te Te As Te Te As Te Te As As Te Te As Te Te As Te Te As As Te Te As Te Te As Te Te As As Te Te As Te Te As Te Te As As Te Te As Te Te As Te Te As As Te Te As Te Te As Te Te As", "substrate_atoms": 72, "positions_from_the_learned_potential_A": [[0.0, 10.69, 7.34], [0.0, 2.1, 8.58], [1.98, 8.02, 8.93], [1.99, 0.03, 9.47], [1.99, 4.68, 10.59], [3.98, 7.64, 10.69], [1.99, 2.11, 11.37], [3.98, 10.21, 11.47], [0.0, 5.53, 12.59], [0.0, 2.52, 13.12], [1.99, 7.59, 13.42], [1.99, 5.19, 14.76], [1.99, 10.71, 15.38], [1.99, 2.07, 16.71], [3.98, 8.04, 17.02], [3.98, 0.01, 17.54], [0.0, 4.68, 18.69], [1.99, 7.61, 18.76], [3.98, 2.09, 19.47], [1.99, 10.2, 19.54], [1.99, 5.53, 20.69], [1.99, 2.52, 21.21], [0.0, 7.59, 21.52], [3.98, 5.19, 22.86], [3.98, 10.71, 23.47], [3.98, 2.07, 24.81], [1.99, 8.04, 25.12], [1.99, 0.0, 25.63], [1.95, 4.68, 26.75], [3.98, 7.63, 26.86], [1.96, 2.11, 27.55], [3.98, 10.2, 27.64], [3.94, 5.55, 28.74], [3.94, 2.51, 29.32], [1.95, 7.64, 29.63], [1.93, 5.2, 30.85], [0.0, 21.73, 7.34], [0.0, 13.13, 8.58], [1.98, 19.05, 8.93], [1.99, 11.07, 9.47], [1.99, 15.72, 10.59], [3.98, 18.67, 10.69], [1.99, 13.15, 11.37], [3.98, 21.24, 11.47], [0.0, 16.56, 12.59], [0.0, 13.56, 13.12], [1.99, 18.62, 13.42], [1.99, 16.23, 14.76], [1.99, 21.75, 15.38], [1.99, 13.11, 16.71], [3.98, 19.08, 17.02], [3.98, 11.05, 17.54], [0.0, 15.72, 18.69], [1.99, 18.64, 18.76], [3.98, 13.13, 19.47], [1.99, 21.23, 19.54], [1.99, 16.56, 20.69], [1.99, 13.56, 21.21], [0.0, 18.62, 21.52], [3.98, 16.23, 22.86], [3.98, 21.75, 23.47], [3.98, 13.11, 24.81], [1.99, 19.08, 25.12], [1.99, 11.03, 25.63], [2.03, 15.69, 26.7], [0.01, 18.67, 26.85], [2.01, 13.13, 27.52], [3.98, 21.23, 27.65], [0.05, 16.56, 28.67], [0.03, 13.52, 29.3], [2.03, 18.61, 29.62], [2.07, 16.12, 30.79], [2.75, 11.14, 61.78], [1.4, 6.21, 60.85], [0.77, 10.02, 60.37], [3.33, 5.37, 58.89], [3.26, 7.82, 57.73], [1.37, 4.31, 57.14], [1.26, 6.77, 55.98], [1.13, 9.49, 54.5], [3.24, 5.93, 54.04], [3.14, 8.36, 53.01], [1.38, 4.48, 51.71], [1.28, 6.92, 50.7], [0.74, 10.72, 50.22], [3.26, 6.09, 48.75], [3.15, 8.6, 47.65], [1.3, 5.07, 47.0], [1.19, 7.58, 45.89], [1.06, 10.3, 44.42], [3.17, 6.74, 43.96], [3.06, 9.18, 42.93], [1.31, 5.29, 41.63], [1.21, 7.73, 40.62], [3.32, 4.18, 40.14], [3.19, 6.9, 38.67], [3.17, 9.37, 37.5], [1.22, 5.88, 36.89], [1.18, 8.32, 35.72], [1.15, 10.99, 34.02], [3.19, 7.41, 33.82], [3.15, 9.76, 32.68], [0.1, 18.5, 61.78], [2.72, 13.57, 60.85], [2.1, 17.37, 60.37], [0.67, 12.73, 58.89], [0.6, 15.18, 57.73], [2.7, 11.66, 57.14], [2.59, 14.12, 55.98], [2.46, 16.84, 54.5], [0.59, 13.28, 54.04], [0.48, 15.72, 53.01], [2.71, 11.84, 51.71], [2.61, 14.28, 50.7], [2.07, 18.08, 50.22], [0.61, 13.45, 48.75], [0.5, 15.96, 47.65], [2.62, 12.42, 47.0], [2.51, 14.94, 45.89], [2.38, 17.66, 44.42], [0.52, 14.1, 43.96], [0.41, 16.54, 42.93], [2.64, 12.65, 41.63], [2.54, 15.09, 40.62], [0.67, 11.53, 40.14], [0.53, 14.26, 38.67], [0.33, 16.73, 37.6], [2.5, 13.21, 36.93], [2.35, 15.7, 35.84], [2.18, 18.44, 34.57], [0.28, 14.91, 33.89], [0.21, 17.42, 33.08], [1.42, 3.78, 61.78], [0.07, 20.92, 60.85], [3.42, 2.66, 60.37], [2.0, 20.08, 58.89], [1.93, 0.46, 57.73], [0.04, 19.02, 57.14], [3.91, 21.48, 55.98], [3.78, 2.13, 54.5], [1.92, 20.64, 54.04], [1.81, 1.01, 53.01], [0.06, 19.19, 51.71], [3.94, 21.64, 50.7], [3.4, 3.36, 50.22], [1.93, 20.8, 48.75], [1.83, 1.24, 47.65], [3.95, 19.78, 47.0], [3.84, 0.22, 45.89], [3.71, 2.94, 44.42], [1.84, 21.45, 43.96], [1.74, 1.82, 42.93], [3.96, 20.01, 41.63], [3.86, 0.38, 40.62], [2.0, 18.89, 40.14], [1.86, 21.62, 38.67], [1.79, 1.98, 37.43], [3.87, 20.54, 36.96], [3.8, 0.88, 35.7], [3.74, 3.55, 34.22], [1.78, 22.04, 33.76], [1.75, 2.4, 32.82]], "relaxed_positions_A": [[0.0, 10.69, 7.34], [0.0, 2.1, 8.58], [1.98, 8.02, 8.93], [1.99, 0.03, 9.47], [1.99, 4.68, 10.59], [3.98, 7.64, 10.69], [1.99, 2.11, 11.37], [3.98, 10.21, 11.47], [0.0, 5.53, 12.59], [0.0, 2.52, 13.12], [1.99, 7.59, 13.42], [1.99, 5.19, 14.76], [1.99, 10.71, 15.38], [1.99, 2.07, 16.71], [3.98, 8.04, 17.02], [3.98, 0.01, 17.54], [0.0, 4.68, 18.69], [1.99, 7.61, 18.76], [3.98, 2.09, 19.47], [1.99, 10.2, 19.54], [1.99, 5.53, 20.69], [1.99, 2.52, 21.21], [0.0, 7.59, 21.52], [3.98, 5.19, 22.86], [3.98, 10.71, 23.47], [3.98, 2.07, 24.81], [1.99, 8.04, 25.12], [1.99, 0.01, 25.65], [1.94, 4.67, 26.79], [3.97, 7.62, 26.87], [1.96, 2.09, 27.59], [3.98, 10.2, 27.65], [3.93, 5.54, 28.79], [3.94, 2.5, 29.36], [1.95, 7.61, 29.65], [1.92, 5.18, 30.92], [0.0, 21.73, 7.34], [0.0, 13.13, 8.58], [1.98, 19.05, 8.93], [1.99, 11.07, 9.47], [1.99, 15.72, 10.59], [3.98, 18.67, 10.69], [1.99, 13.15, 11.37], [3.98, 21.24, 11.47], [0.0, 16.56, 12.59], [0.0, 13.56, 13.12], [1.99, 18.62, 13.42], [1.99, 16.23, 14.76], [1.99, 21.75, 15.38], [1.99, 13.11, 16.71], [3.98, 19.08, 17.02], [3.98, 11.05, 17.54], [0.0, 15.72, 18.69], [1.99, 18.64, 18.76], [3.98, 13.13, 19.47], [1.99, 21.23, 19.54], [1.99, 16.56, 20.69], [1.99, 13.56, 21.21], [0.0, 18.62, 21.52], [3.98, 16.23, 22.86], [3.98, 21.75, 23.47], [3.98, 13.11, 24.81], [1.99, 19.08, 25.12], [1.99, 11.04, 25.64], [2.04, 15.69, 26.72], [0.01, 18.66, 26.85], [2.02, 13.12, 27.55], [3.98, 21.23, 27.65], [0.06, 16.56, 28.69], [0.04, 13.52, 29.32], [2.03, 18.61, 29.6], [2.08, 16.14, 30.81], [2.73, 11.21, 61.79], [1.37, 6.28, 60.86], [0.75, 10.09, 60.38], [3.31, 5.44, 58.91], [3.23, 7.89, 57.74], [1.35, 4.37, 57.16], [1.24, 6.84, 55.99], [1.11, 9.55, 54.51], [3.22, 6.0, 54.05], [3.11, 8.43, 53.03], [1.36, 4.55, 51.72], [1.26, 6.99, 50.72], [0.72, 10.79, 50.23], [3.24, 6.16, 48.76], [3.13, 8.67, 47.66], [1.27, 5.13, 47.02], [1.16, 7.65, 45.91], [1.03, 10.37, 44.43], [3.15, 6.81, 43.97], [3.04, 9.25, 42.95], [1.29, 5.36, 41.64], [1.19, 7.8, 40.64], [3.3, 4.24, 40.15], [3.16, 6.97, 38.68], [3.17, 9.4, 37.45], [1.18, 5.9, 36.95], [1.17, 8.32, 35.73], [1.15, 10.97, 34.17], [3.18, 7.42, 33.83], [3.15, 9.8, 32.77], [0.08, 18.57, 61.79], [2.7, 13.64, 60.86], [2.07, 17.44, 60.38], [0.65, 12.79, 58.91], [0.58, 15.24, 57.74], [2.67, 11.73, 57.16], [2.56, 14.19, 55.99], [2.43, 16.91, 54.51], [0.57, 13.35, 54.05], [0.46, 15.79, 53.03], [2.69, 11.91, 51.72], [2.59, 14.35, 50.72], [2.05, 18.14, 50.23], [0.58, 13.52, 48.76], [0.48, 16.03, 47.66], [2.6, 12.49, 47.02], [2.49, 15.01, 45.91], [2.36, 17.72, 44.43], [0.49, 14.17, 43.97], [0.39, 16.6, 42.95], [2.61, 12.72, 41.64], [2.51, 15.16, 40.64], [0.65, 11.6, 40.15], [0.51, 14.33, 38.68], [0.33, 16.79, 37.6], [2.47, 13.26, 36.97], [2.36, 15.73, 35.86], [2.2, 18.45, 34.65], [0.28, 14.93, 33.94], [0.22, 17.43, 33.15], [1.4, 3.85, 61.79], [0.05, 20.99, 60.86], [3.4, 2.73, 60.38], [1.98, 20.15, 58.91], [1.91, 0.53, 57.74], [0.02, 19.09, 57.16], [3.89, 21.55, 55.99], [3.76, 2.2, 54.51], [1.89, 20.71, 54.05], [1.79, 1.08, 53.03], [0.03, 19.26, 51.72], [3.91, 21.7, 50.72], [3.37, 3.43, 50.23], [1.91, 20.87, 48.76], [1.8, 1.31, 47.66], [3.93, 19.85, 47.02], [3.82, 0.29, 45.91], [3.69, 3.01, 44.43], [1.82, 21.52, 43.97], [1.71, 1.89, 42.95], [3.94, 20.08, 41.64], [3.84, 0.45, 40.64], [1.97, 18.96, 40.15], [1.84, 21.69, 38.68], [1.8, 2.01, 37.38], [3.85, 20.57, 37.0], [3.81, 0.88, 35.69], [3.76, 3.55, 34.29], [1.79, 22.06, 33.75], [1.78, 2.43, 32.85]], "largest_force_eV_per_A": 0.027}, "run_times": ["structure search with the learned potential PET-MAD and D3 (162 atoms): 209 s on 16 vCPUs (AMD EPYC).", "r²SCAN+rVV10 potentials and edges of a bulk crystal in our DFT code, 2 runs (10 to 12 atoms): 6 to 13 s each on 16 vCPUs (AMD EPYC, Intel Xeon).", "HSE06 band edges of a bulk crystal in our DFT code, 2 runs (10 to 12 atoms): 19 to 47 s each on 16 vCPUs (AMD EPYC, Intel Xeon).", "r²SCAN+rVV10 relaxation of a slab in our DFT code, 3 runs (72 to 162 atoms): 270 to 1,889 s each on 16 vCPUs (Intel Xeon).", "r²SCAN+rVV10 single point of a slab in our DFT code, 3 runs (72 to 162 atoms): 165 to 702 s each on 16 vCPUs (Intel Xeon)."]}